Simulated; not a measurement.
{"material": "Fm-3m SrO(100) on Fm-3m Cs₂ZrCl₆(100)", "family": "junctions of semiconductors and insulators", "design": {"substrate": "Cs2ZrCl6", "film": "SrO", "fit": 1}, "method": "One abrupt interface between two stoichiometric slabs in vacuum, at 0 K, with the film strained to the substrate. Indices are on the axes of each space group's standard setting. Each crystal was relaxed beforehand in r²SCAN+rVV10 in VASP. The learned potential PET-MAD ranked its faces and endings, and with D3 chose the arrangement, and but for magnetic metals and some other magnets set the film's thinning and inner displacements and each slab's far face, which DFT holds as they are. r²SCAN+rVV10 in our DFT code (PAW, 480 eV, dipole correction) relaxed up to 6 Å on each side of the interface, and the same atoms of each slab alone, for up to three pairs of endings. The values are those of the pair with the highest work of separation less the cost of its two cuts, which is the potential's less what the bare slabs gain in DFT. Band edges are those of the unstrained bulk crystals in HSE06, plus any spin–orbit shift from r²SCAN in VASP, lined up by the atoms' potentials in each slab's middle, and followed to the interface along any field there.", "check_against_measurements": {"summary": "The valence offsets were compared with published measurements on 103 pairs, whatever face was measured, and the conduction offsets on 40, many of them derived from measured gaps. They were 0.91 and 0.93 eV off (root mean square). Half of the valence offsets were within 0.38 eV, but 19 missed by over 1 eV, and the worst by 3.9 eV. Sorted afterwards, those with a face that is said to be made neutral by a partly filled plane, or with a warning of a field, did no better than predicting no change, and those with a gap of over 6 eV were about 1.2 eV off. The work and the dipole are unchecked. About a fifth of the library was added after this comparison: most of its magnets, ordered alloys and semimetals, every crystal of over 24 atoms, and those with Pr, Nd or a noble gas.", "properties": {"valence offset": {"bar": "missed, with a mean error in a change of 0.92 eV, against a bar of 0.35 and 1.76 for predicting no change", "least_change_taken_as_resolved": "0.95 eV"}, "conduction offset": {"bar": "missed, with a mean error in a change of 0.70 eV, against a bar of 0.35 and 1.42 for predicting no change", "least_change_taken_as_resolved": "0.95 eV"}}}, "known_limit": "Our DFT code often warns that a k-mesh, which is shifted off Γ, lacks the crystal's symmetry. For 107 bulk crystals with that warning, the HSE06 gaps were within 0.1 eV of VASP's. Its effect on the slabs is untested.", "warnings": ["Nothing tests how far the two crystals would react in time, or whether this interface could be grown. Other faces, endings or oxygen contents can give very different values."], "caution": "Some of these results are doubtful; see the notes after them.", "substrate": {"formula": "Cs2ZrCl6", "space_group": "Fm-3m", "lattice_lengths_A": [10.317, 10.317, 10.317], "face": "(100)", "cells_in_the_ending": 1, "outer_planes_before_relaxing": "CsCl, ZrCl₄ at 2.6 Å (the cut goes through a plane of Cs₂Cl₂, and leaves it partly filled, with CsCl)", "on_the_relaxed_bare_face": "each element's outermost atom lies at a depth of 0.0 Å for Cl, 0.2 Å for Cs and 2.5 Å for Zr", "hse06_gap_eV": 4.92, "r2scan_rvv10_gap_without_spin_orbit_coupling_eV": 4.04, "spin_orbit_coupling_included": true, "bare_ionisation_energy_eV": 6.62, "bare_electron_affinity_eV": 1.69}, "film": {"formula": "SrO", "space_group": "Fm-3m", "lattice_lengths_A": [5.149, 5.149, 5.149], "face": "(100)", "cells_in_the_ending": 1, "outer_planes_before_relaxing": "SrO, SrO at 2.6 Å", "on_the_relaxed_bare_face": "each element's outermost atom lies at a depth of 0.0 Å for Sr and 0.1 Å for O", "note": "The lattice lengths are the unstrained crystal's, and the bare levels the strained film's.", "hse06_gap_eV": 4.77, "r2scan_rvv10_gap_without_spin_orbit_coupling_eV": 3.75, "spin_orbit_coupling_included": true, "bare_ionisation_energy_eV": 4.83, "bare_electron_affinity_eV": 0.05}, "fit": "4 cells of SrO(100) on 1 of Cs₂ZrCl₆(100), with [01-1] along [011], in 53.2 Å² and 92 atoms; the film is strained by +0.2% and +0.2% in the plane and +0.1% along its normal", "values": {"valence_offset_eV": 2.11, "conduction_offset_eV": 1.97, "work_of_separation_J_per_m2": 0.18, "shortest_distance_across_A": 3.35, "interface_dipole_eV": 0.32, "alignment": "staggered (type II), with the lower conduction edge in Cs₂ZrCl₆ and the higher valence edge in SrO"}, "standard_errors": {}, "definitions": {"valence_offset_eV": "The film's valence edge less the substrate's.", "conduction_offset_eV": "The film's conduction edge less the substrate's.", "work_of_separation_J_per_m2": "The energy to part the interface into two relaxed slabs, with the film still strained.", "shortest_distance_across_A": "The shortest distance between an atom of the substrate and one of the film.", "interface_dipole_eV": "How far joining raises the film's levels against the substrate's, from where a common vacuum level puts them."}, "search": ["the learned potential PET-MAD, with D3's dispersion, relaxed 32 placings, and has a work of separation of 0.23 J/m² for this one", "Cs₂ZrCl₆ ends, before relaxing and in one cell of its face, in CsCl, ZrCl₄ at 2.6 Å (the cut goes through a plane of Cs₂Cl₂, and leaves it partly filled, with CsCl)", "SrO ends, before relaxing and in one cell of its face, in SrO, SrO at 2.6 Å"], "other_endings": [], "bonding": "shortest distance across 3.35 Å (O–Cl, the film's atom first); contacts within 1.17 times their covalent radii and 0.7 Å of both atoms' shortest: Sr–Cl 3.8 per nm² at 3.36–3.38 Å, O–Cs 1.9 per nm² at 3.38 Å, Sr–Cs 3.8 per nm² at 3.73–3.75 Å", "structure": {"cell_A": [[7.295, 0.0, 0.0], [0.0, 7.295, 0.0], [0.0, 0.0, 53.76]], "symbols": "Cs Cl Zr Cl Cl Cl Cl Cl Cs Cs Cl Zr Cl Cl Cl Cl Cl Cs Cs Cl Zr Cl Cl Cl Cl Cl Cs Cs Cl Zr Cl Cl Cl Cl Cl Cs Sr O Sr O Sr O Sr O Sr O Sr O Sr O Sr O Sr O Sr O Sr O Sr O Sr O Sr O Sr O Sr O Sr O Sr O Sr O Sr O Sr O Sr O Sr O Sr O Sr O Sr O Sr O Sr O", "substrate_atoms": 36, "positions_from_the_learned_potential_A": [[3.63, 7.29, 7.7], [3.64, 3.64, 7.46], [3.65, 3.65, 9.95], [1.9, 5.39, 9.98], [5.39, 1.89, 9.97], [1.91, 1.89, 9.98], [5.39, 5.4, 9.97], [3.65, 3.65, 12.43], [0.01, 3.65, 12.56], [3.65, 7.29, 12.61], [7.29, 7.29, 12.71], [0.0, 0.0, 15.19], [5.55, 1.75, 15.19], [1.75, 5.55, 15.19], [5.55, 5.55, 15.19], [1.75, 1.75, 15.19], [0.0, 0.0, 17.66], [3.65, 0.0, 17.77], [7.3, 3.65, 17.77], [3.65, 3.65, 17.87], [3.65, 3.65, 20.35], [1.9, 5.4, 20.35], [5.4, 1.9, 20.35], [1.9, 1.9, 20.35], [5.4, 5.4, 20.35], [3.64, 3.64, 22.84], [7.29, 3.65, 22.85], [3.64, 0.0, 22.91], [7.29, 0.02, 23.07], [7.28, 7.29, 25.5], [5.52, 1.72, 25.59], [1.72, 5.55, 25.57], [5.54, 5.56, 25.55], [1.74, 1.72, 25.61], [7.26, 0.03, 28.07], [7.25, 3.62, 27.68], [5.48, 0.43, 46.3], [0.01, 5.9, 46.23], [0.01, 5.9, 43.76], [5.48, 0.43, 43.75], [5.48, 0.43, 41.18], [0.01, 5.9, 41.18], [0.01, 5.9, 38.6], [5.48, 0.43, 38.6], [5.48, 0.43, 36.02], [0.01, 5.9, 36.02], [0.01, 5.92, 33.44], [5.49, 0.43, 33.44], [5.49, 0.41, 30.76], [0.01, 5.84, 31.03], [1.84, 0.43, 46.3], [3.66, 5.9, 46.23], [3.66, 5.9, 43.76], [1.83, 0.43, 43.75], [1.84, 0.43, 41.18], [3.66, 5.9, 41.18], [3.66, 5.9, 38.6], [1.84, 0.43, 38.6], [1.84, 0.43, 36.02], [3.66, 5.9, 36.02], [3.66, 5.94, 33.44], [1.83, 0.44, 33.44], [1.82, 0.42, 30.76], [3.66, 5.92, 30.96], [5.48, 4.08, 46.3], [0.01, 2.25, 46.23], [0.01, 2.26, 43.76], [5.48, 4.08, 43.75], [5.48, 4.08, 41.18], [0.01, 2.25, 41.18], [0.01, 2.25, 38.6], [5.48, 4.08, 38.6], [5.48, 4.08, 36.02], [0.01, 2.25, 36.02], [0.01, 2.24, 33.42], [5.47, 4.07, 33.46], [5.46, 4.09, 30.97], [0.01, 2.3, 30.94], [1.84, 4.08, 46.3], [3.66, 2.25, 46.23], [3.66, 2.26, 43.76], [1.83, 4.08, 43.75], [1.84, 4.08, 41.18], [3.66, 2.25, 41.18], [3.66, 2.25, 38.6], [1.84, 4.08, 38.6], [1.84, 4.08, 36.02], [3.66, 2.25, 36.02], [3.66, 2.23, 33.43], [1.85, 4.07, 33.46], [1.86, 4.09, 30.97], [3.66, 2.24, 30.95]], "relaxed_positions_A": [[3.63, 7.29, 7.7], [3.64, 3.64, 7.46], [3.65, 3.65, 9.95], [1.9, 5.39, 9.98], [5.39, 1.89, 9.97], [1.91, 1.89, 9.98], [5.39, 5.4, 9.97], [3.65, 3.65, 12.43], [0.01, 3.65, 12.56], [3.65, 7.29, 12.61], [7.29, 7.29, 12.71], [0.0, 0.0, 15.19], [5.55, 1.75, 15.19], [1.75, 5.55, 15.19], [5.55, 5.55, 15.19], [1.75, 1.75, 15.19], [0.0, 0.0, 17.66], [3.65, 0.0, 17.77], [7.3, 3.65, 17.77], [3.65, 3.65, 17.87], [3.65, 3.65, 20.35], [1.9, 5.4, 20.35], [5.4, 1.9, 20.35], [1.9, 1.9, 20.35], [5.4, 5.4, 20.35], [3.65, 3.65, 22.82], [7.29, 3.65, 22.91], [3.64, -0.01, 22.96], [7.29, -0.01, 23.04], [7.29, 7.29, 25.5], [5.54, 1.75, 25.49], [1.74, 5.55, 25.53], [5.55, 5.55, 25.53], [1.74, 1.75, 25.49], [7.29, 0.05, 28.02], [7.29, 3.59, 27.78], [5.48, 0.43, 46.31], [0.01, 5.9, 46.24], [0.01, 5.91, 43.76], [5.48, 0.43, 43.76], [5.48, 0.43, 41.18], [0.01, 5.9, 41.18], [0.01, 5.9, 38.6], [5.48, 0.43, 38.6], [5.48, 0.43, 36.03], [0.01, 5.9, 36.03], [0.01, 5.92, 33.46], [5.49, 0.44, 33.42], [5.48, 0.42, 30.83], [0.01, 5.84, 31.01], [1.83, 0.43, 46.31], [3.65, 5.9, 46.24], [3.66, 5.91, 43.76], [1.83, 0.43, 43.76], [1.83, 0.43, 41.18], [3.65, 5.9, 41.18], [3.65, 5.9, 38.6], [1.83, 0.43, 38.6], [1.83, 0.43, 36.03], [3.65, 5.9, 36.03], [3.65, 5.93, 33.47], [1.82, 0.44, 33.42], [1.82, 0.42, 30.83], [3.65, 5.91, 31.0], [5.48, 4.08, 46.31], [0.01, 2.25, 46.24], [0.01, 2.26, 43.76], [5.48, 4.08, 43.76], [5.48, 4.08, 41.18], [0.01, 2.26, 41.18], [0.01, 2.26, 38.6], [5.48, 4.08, 38.6], [5.48, 4.08, 36.03], [0.01, 2.26, 36.03], [0.01, 2.25, 33.44], [5.47, 4.08, 33.45], [5.45, 4.09, 30.99], [0.01, 2.31, 30.91], [1.83, 4.08, 46.31], [3.65, 2.25, 46.24], [3.66, 2.26, 43.76], [1.83, 4.08, 43.76], [1.83, 4.08, 41.18], [3.65, 2.26, 41.18], [3.65, 2.26, 38.6], [1.83, 4.08, 38.6], [1.83, 4.08, 36.03], [3.65, 2.26, 36.03], [3.65, 2.23, 33.46], [1.84, 4.08, 33.45], [1.86, 4.09, 30.99], [3.65, 2.25, 30.98]], "largest_force_eV_per_A": 0.064}, "notes_on_the_results": {"warnings": ["Cs₂ZrCl₆'s bare levels, and so the dipole, are those of its partly filled plane, and may be far from a real surface's. So may the line-up, where the crystals hardly bond."]}, "run_times": ["structure search with the learned potential PET-MAD and D3 (92 atoms): 78 s on 16 vCPUs (AMD EPYC).", "r²SCAN+rVV10 potentials and edges of a bulk crystal in our DFT code, 2 runs (2 to 9 atoms): 6 to 8 s each on 16 vCPUs (AMD EPYC, Intel Xeon).", "HSE06 band edges of a bulk crystal in our DFT code, 2 runs (2 to 9 atoms): 6 to 10 s each on 16 vCPUs (AMD EPYC, Intel Xeon).", "r²SCAN+rVV10 relaxation of a slab in our DFT code, 3 runs (36 to 92 atoms): 18 to 172 s each on 16 vCPUs (AMD EPYC, Intel Xeon).", "r²SCAN+rVV10 single point of a slab in our DFT code, 3 runs (36 to 92 atoms): 22 to 229 s each on 16 vCPUs (AMD EPYC, Intel Xeon)."]}